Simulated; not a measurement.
{"series": "The 180° wall on (10-10), the zigzag inversion boundary IDB*, in AlN alloyed with Ga, in arrangement 2", "what_changes": "the share of its Al that is replaced", "about": "These values are gathered from the members' own records, and the series may have further members that aren't given here. A pair of members is compared in the methods that have both. The methods disagree on it if two put it in opposite orders, each by more than any stated margin, and it's otherwise too close to tell if one is within that margin. Signs are counted likewise. A percentage is null where the mean size is within the margin. Agreement between methods doesn't show that they're right.", "quantities": [{"quantity": "the wall's energy, in mJ/m²", "methods_and_checks": ["Plane-wave PAW DFT at 0 K in the DFT code. The structures are r²SCAN+rVV10's, and the other methods are single points on those, scaled to their own lattices. No directly measured wall energy was found to check these against."], "members": [{"member": "8.3%", "r²SCAN+rVV10": 264.0, "r²SCAN": 251.0, "PBEsol": 258.0, "LDA": 273.0, "HSE06": 254.0}, {"member": "16.7%", "r²SCAN+rVV10": 275.0, "r²SCAN": 261.0, "PBEsol": 268.0, "LDA": 283.0, "HSE06": 263.0}, {"member": "25.0%", "r²SCAN+rVV10": 281.0, "r²SCAN": 268.0, "PBEsol": 272.0, "LDA": 289.0, "HSE06": 268.0}, {"member": "33.3%", "r²SCAN+rVV10": 288.0, "r²SCAN": 274.0, "PBEsol": 278.0, "LDA": 296.0, "HSE06": 274.0}, {"member": "41.7%", "r²SCAN+rVV10": 296.0, "r²SCAN": 281.0, "PBEsol": 284.0, "LDA": 303.0, "HSE06": 280.0}, {"member": "50.0%", "r²SCAN+rVV10": 305.0, "r²SCAN": 290.0, "PBEsol": 291.0, "LDA": 311.0, "HSE06": 287.0}, {"member": "58.3%", "r²SCAN+rVV10": 313.0, "r²SCAN": 297.0, "PBEsol": 297.0, "LDA": 318.0, "HSE06": 294.0}, {"member": "66.7%", "r²SCAN+rVV10": 320.0, "r²SCAN": 304.0, "PBEsol": 303.0, "LDA": 324.0, "HSE06": 300.0}, {"member": "75.0%", "r²SCAN+rVV10": 326.0, "r²SCAN": 310.0, "PBEsol": 307.0, "LDA": 329.0, "HSE06": 305.0}, {"member": "83.3%", "r²SCAN+rVV10": 329.0, "r²SCAN": 313.0, "PBEsol": 309.0, "LDA": 332.0, "HSE06": 308.0}, {"member": "91.7%", "r²SCAN+rVV10": 339.0, "r²SCAN": 322.0, "PBEsol": 316.0, "LDA": 340.0, "HSE06": 316.0}], "agreement": {"margin": 10.0, "all methods": {"on_each_member's_sign": {"agree": 11, "disagree": 0}, "on_each_pair's_order": {"agree": 41, "disagree": 0, "too_close_to_tell": 14}}, "r²SCAN against r²SCAN+rVV10": {"on_each_member's_sign": {"agree": 11, "disagree": 0}, "on_each_pair's_order": {"agree": 44, "disagree": 0, "too_close_to_tell": 11}, "mean_difference": -15.0, "mean_absolute_difference_as_percent_of_the_mean_size": 4.9, "mean_absolute_difference_in_changes_between_members_as_percent_of_their_mean_size": 5.3}, "PBEsol against r²SCAN+rVV10": {"on_each_member's_sign": {"agree": 11, "disagree": 0}, "on_each_pair's_order": {"agree": 41, "disagree": 0, "too_close_to_tell": 14}, "mean_difference": -13.9, "mean_absolute_difference_as_percent_of_the_mean_size": 4.6, "mean_absolute_difference_in_changes_between_members_as_percent_of_their_mean_size": 22.9}, "LDA against r²SCAN+rVV10": {"on_each_member's_sign": {"agree": 11, "disagree": 0}, "on_each_pair's_order": {"agree": 44, "disagree": 0, "too_close_to_tell": 11}, "mean_difference": 5.64, "mean_absolute_difference_as_percent_of_the_mean_size": 1.9, "mean_absolute_difference_in_changes_between_members_as_percent_of_their_mean_size": 10.5}, "HSE06 against r²SCAN+rVV10": {"on_each_member's_sign": {"agree": 11, "disagree": 0}, "on_each_pair's_order": {"agree": 44, "disagree": 0, "too_close_to_tell": 11}, "mean_difference": -17.0, "mean_absolute_difference_as_percent_of_the_mean_size": 5.6, "mean_absolute_difference_in_changes_between_members_as_percent_of_their_mean_size": 17.3}}}, {"quantity": "the mean barrier to one step of the wall, in mJ/m²", "methods_and_checks": ["Plane-wave PAW DFT at 0 K in the DFT code. The structures are r²SCAN+rVV10's, and the other methods are single points on those, scaled to their own lattices. These barriers are for a periodic cell, and none has been checked against a measurement. In AlN eight defects' effects on one changed by 100% of their mean size, on average, in a cell of twice the area. The wall was held flat, so that all the rows of atoms in one plane reverse together. A wall that moves row by row meets lower barriers."], "members": [{"member": "8.3%", "r²SCAN+rVV10": 563.0, "r²SCAN": 562.0, "PBEsol": 516.0, "LDA": 544.0, "HSE06": 557.0}, {"member": "16.7%", "r²SCAN+rVV10": 562.0, "r²SCAN": 561.0, "PBEsol": 516.0, "LDA": 544.0, "HSE06": 557.0}, {"member": "25.0%", "r²SCAN+rVV10": 572.0, "r²SCAN": 571.0, "PBEsol": 527.0, "LDA": 554.0, "HSE06": 568.0}, {"member": "33.3%", "r²SCAN+rVV10": 600.0, "r²SCAN": 598.0, "PBEsol": 552.0, "LDA": 579.0, "HSE06": 595.0}, {"member": "41.7%", "r²SCAN+rVV10": 597.0, "r²SCAN": 595.0, "PBEsol": 551.0, "LDA": 579.0, "HSE06": 593.0}, {"member": "50.0%", "r²SCAN+rVV10": 576.0, "r²SCAN": 574.0, "PBEsol": 534.0, "LDA": 563.0, "HSE06": 574.0}, {"member": "58.3%", "r²SCAN+rVV10": 594.0, "r²SCAN": 592.0, "PBEsol": 551.0, "LDA": 579.0, "HSE06": 592.0}, {"member": "66.7%", "r²SCAN+rVV10": 600.0, "r²SCAN": 598.0, "PBEsol": 558.0, "LDA": 586.0, "HSE06": 599.0}, {"member": "75.0%", "r²SCAN+rVV10": 584.0, "r²SCAN": 582.0, "PBEsol": 544.0, "LDA": 573.0, "HSE06": 584.0}, {"member": "83.3%", "r²SCAN+rVV10": 577.0, "r²SCAN": 574.0, "PBEsol": 539.0, "LDA": 568.0, "HSE06": 578.0}, {"member": "91.7%", "r²SCAN+rVV10": 570.0, "r²SCAN": 568.0, "PBEsol": 536.0, "LDA": 565.0, "HSE06": 572.0}], "agreement": {"margin": 10.0, "all methods": {"on_each_member's_sign": {"agree": 11, "disagree": 0}, "on_each_pair's_order": {"agree": 32, "disagree": 0, "too_close_to_tell": 23}}, "r²SCAN against r²SCAN+rVV10": {"on_each_member's_sign": {"agree": 11, "disagree": 0}, "on_each_pair's_order": {"agree": 35, "disagree": 0, "too_close_to_tell": 20}, "mean_difference": -1.82, "mean_absolute_difference_as_percent_of_the_mean_size": 0.3, "mean_absolute_difference_in_changes_between_members_as_percent_of_their_mean_size": 3.6}, "PBEsol against r²SCAN+rVV10": {"on_each_member's_sign": {"agree": 11, "disagree": 0}, "on_each_pair's_order": {"agree": 32, "disagree": 0, "too_close_to_tell": 23}, "mean_difference": -42.8, "mean_absolute_difference_as_percent_of_the_mean_size": 7.4, "mean_absolute_difference_in_changes_between_members_as_percent_of_their_mean_size": 28.7}, "LDA against r²SCAN+rVV10": {"on_each_member's_sign": {"agree": 11, "disagree": 0}, "on_each_pair's_order": {"agree": 32, "disagree": 0, "too_close_to_tell": 23}, "mean_difference": -14.6, "mean_absolute_difference_as_percent_of_the_mean_size": 2.5, "mean_absolute_difference_in_changes_between_members_as_percent_of_their_mean_size": 32.9}, "HSE06 against r²SCAN+rVV10": {"on_each_member's_sign": {"agree": 11, "disagree": 0}, "on_each_pair's_order": {"agree": 34, "disagree": 0, "too_close_to_tell": 21}, "mean_difference": -2.36, "mean_absolute_difference_as_percent_of_the_mean_size": 0.5, "mean_absolute_difference_in_changes_between_members_as_percent_of_their_mean_size": 18.5}}}]}